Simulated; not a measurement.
{"reaction": "Ru(cymene)(chd) + OH → Ru(cyclo[C(CH(CH3)2)CHCHC(CH2)CHCH])(chd) + H2O", "what": "Abstraction in the gas: OH takes H from C.", "abbreviations": {"cymene": "p-cymene, C10H14", "chd": "1,3-cyclohexadiene, C6H8"}, "about": "One reaction of two uncharged molecules in the gas. The first is a precursor for atomic layer or chemical vapour deposition, a fragment of one or the product of its earlier exchanges, and the other a co-reactant, etchant, by-product or radical that it may meet. Such reactions run where doses overlap, and are only analogues of those on a surface. The reaction was listed by rule, so the same pair may react faster in another way, and its molecules may never have been made. Each is taken as a monomer, though some, such as BH3 and many of Al's, dimerise. Formulas show which atoms are joined, and no multiple bonds.", "method": {"program": "PySCF 2.15.1, in Gaussian basis sets with density fitting. Elements beyond Kr have scalar-relativistic core potentials, and lighter ones no relativity.", "search": "The learned potential OrbMol-v2 searched each molecule's shapes, conformers and spins. It sought the path from random guesses with the bonds half made, and by drawing the free molecules together, and followed each saddle down on both sides. Isomers of one complex are taken to interconvert freely.", "structures": "The lowest few forms of each molecule and the lowest path's saddles were relaxed in ωB97X-D3(BJ), in def2-TZVP with def2-SVP on C and H. So were that path's intermediates, and the reactants' complex and the deepest one where the potential binds them by over 34 kJ/mol, in one whole spin. That functional also gave the harmonic vibrations (by finite differences), the dipoles, the Mayer bond orders and the Hirshfeld charges, whose free atoms are spherical, spin-restricted Hartree–Fock ones.", "energies": "Single points on those structures in def2-TZVPD, with no counterpoise correction. ωB97M-V is the main method, and each molecule has the spin that is lowest in it. Open shells are unrestricted, and so is a singlet saddle, pair's complex or molecule with a partly filled d shell, where ωB97X-D3(BJ) finds that lower. Those states were tested for stability only in that functional, from which the others start. The d⁰ molecules of Cr, Ru and Os were tested too, unless a doubt says otherwise, but are taken as open shells only where all four functionals prefer that by 8 kJ/mol or more, since exact exchange favours it. Other singlet molecules are restricted and untested. r²SCAN has no exact exchange, and usually puts barriers too low. Spin–orbit coupling is left out, but for the levels of free O, OH and halogen atoms, which are from separate first-order PBE0 runs in our DFT code.", "thermal_terms": "Ideal gases at 1 bar, of rigid rotors with unscaled harmonic vibrations, each in one conformer. The entropy of modes under about 100 cm⁻¹ is damped by Grimme's formula. All the methods share these terms.", "rates": "Transition-state theory from the free reactants over each saddle, with Eckart's tunnelling. That is in series with their meeting, as hard spheres 5 Å across, and with the products' parting, by detailed balance with such a meeting (or for a single product, with its falling apart at kT/h). They're forward rates, in the limit of high pressure, with any complex in a steady state. An error of 10 kJ/mol changes one eightfold at 300 °C. The shared entropies' error can be tenfold too, and isn't in the spread."}, "known_errors": ["Against measurements on small molecules, ωB97M-V missed three of our five marks. Its reaction enthalpies are off by 7 kJ/mol on average (8%) in 27 cases with no transition metal, which passed, and by 20 (24%) in 14 with one, which missed. Its 16 rates of abstraction are off threefold on average, which passed. Its 12 other rates are off twentyfold, and their changes between like cases by 106%, which missed. The worst are its only two of transition metals: Ti(NMe2)4 with NH3 is ten million times too slow, for no known reason, and Fe(CO)4 with H2, which changes spin, 20,000 times too fast. Its 20 activation energies are off by 7 kJ/mol (42%), which missed. In that order CCSD(T), which lacks that Ti case, is off by 6%, 16%, elevenfold, eightfold and 21%. Four more cases have no calculated rate. Nearly all the rates are of silanes and germanes, and none is of Mo, W, Ru, Rh or Ir, nor of an exchange between centres, a silylation, an addition to an oxo or a transfer of O.", "In 47 random cases with a rate, most of them small, a separate search from other random starts gave one over ten times higher in 1 (2%), by 300,000 times, and over ten times lower in 2.", "DFT refines only the potential's lowest saddle for a stage, unless that fails. "], "molecules": {"Ru(cymene)(chd)": {"spin": "singlet", "reacting_bonds": ["C–H 1.10 Å, order 0.96"], "charges_e": ["Ru +0.32", "C -0.11"], "dipole_D": 2.34, "symmetry_number": 1}, "OH": {"spin": "doublet", "dipole_D": 1.75, "symmetry_number": 1}, "Ru(cyclo[C(CH(CH3)2)CHCHC(CH2)CHCH])(chd)": {"spin": "doublet", "charges_e": ["Ru +0.33"], "dipole_D": 2.1, "symmetry_number": 1}, "H2O": {"spin": "singlet", "reacting_bonds": ["O–H 0.96 Å, order 1.00"], "dipole_D": 2.05, "symmetry_number": 2}}, "reaction_enthalpy_at_298_K_kJ_mol": {"ωB97M-V": -104.8, "PW6B95-D3(BJ)": -113.6, "PBE0-D3(BJ)": -110.9, "r²SCAN-D4": -120.0, "range": "15.2 kJ/mol, 14% of their mean size", "signs": "agree"}, "of_which_zero_point_kJ_mol": -2.4, "reaction_entropy_at_298_K_J_mol_K": 7.3, "ωB97M-V_reaction_free_energy_at_1_bar_kJ_mol": {"100 °C": -107.5, "200 °C": -108.3, "300 °C": -109.1, "400 °C": -109.9}, "paths": [{"whole_spin": "doublet", "tries": 224, "path": "The lowest found. A lower one may exist.", "stages": [{"saddle_between": "the reactants' complex and the products' complex, by descents on the potential, whose saddle is like this one", "imaginary_mode_cm-1": "1437i", "enthalpy_over_the_free_reactants_at_298_K_kJ_mol": {"ωB97M-V": -54.7, "PW6B95-D3(BJ)": -58.9, "PBE0-D3(BJ)": -63.6, "r²SCAN-D4": -88.9, "range": "34.2 kJ/mol, 51% of their mean size", "signs": "agree"}, "of_which_zero_point_kJ_mol": -0.6, "entropy_at_298_K_J_mol_K": -160.7, "parting": ["C–H 1.43 Å, order 0.51"], "forming": ["O–H 1.23 Å, order 0.46"], "other_bonds_between_the_two": ["Ru–O 2.15 Å, order 0.45"], "charge_on_the_first_reactants_atoms_e": 0.15, "spin_on_them": 0.94, "structure_Å": "Ru 0.00 0.00 0.00; C 1.12 -0.26 -3.41; H 0.19 -0.98 -2.58; H 2.05 -0.83 -3.47; H 0.62 -0.08 -4.37; C 1.04 0.77 -2.43; C 1.82 0.71 -1.23; H 2.71 0.08 -1.22; C 1.56 1.56 -0.13; H 2.28 1.62 0.70; C 0.36 2.33 -0.08; C 0.09 3.24 1.11; H 0.46 2.70 2.00; C -1.39 3.54 1.32; H -1.55 4.06 2.28; H -2.00 2.62 1.32; H -1.79 4.20 0.53; C 0.90 4.54 0.97; H 0.58 5.10 0.08; H 1.98 4.33 0.87; H 0.75 5.18 1.85; C -0.44 2.34 -1.25; H -1.36 2.92 -1.25; C -0.07 1.67 -2.42; H -0.72 1.72 -3.30; C 0.61 -0.49 1.96; H 1.41 0.05 2.47; C -0.74 -0.02 1.98; H -1.01 0.90 2.50; C -1.63 -0.75 1.13; H -2.63 -0.31 1.00; C -1.58 -2.27 1.11; H -2.09 -2.67 2.02; H -2.16 -2.64 0.25; C -0.13 -2.77 1.03; H 0.11 -3.47 1.85; H 0.03 -3.31 0.09; C 0.84 -1.59 1.07; H 1.89 -1.84 0.87; O -0.53 -1.28 -1.64; H -1.45 -1.17 -1.92"}], "lowest_complexes_found": [{"what": "the reactants' complex", "enthalpy_over_the_free_reactants_at_298_K_kJ_mol": {"ωB97M-V": -136.5, "PW6B95-D3(BJ)": -132.0, "PBE0-D3(BJ)": -130.2, "r²SCAN-D4": -146.2, "range": "16.0 kJ/mol, 12% of their mean size", "signs": "agree"}, "entropy_at_298_K_J_mol_K": -119.6, "parting": ["C–H 1.10 Å, order 0.96"], "forming": ["O–H 2.52 Å, order 0.00"], "other_bonds_between_the_two": ["Ru–O 1.96 Å, order 0.80"], "charge_on_the_first_reactants_atoms_e": 0.31, "spin_on_them": 0.97}]}], "rates": {"°C": [100, 200, 300, 400], "log10_rate_constant_cm3_per_molecule_and_s": {"ωB97M-V": [-9.3, -9.3, -9.6, -10.0], "PW6B95-D3(BJ)": [-9.3, -9.2, -9.4, -9.8], "PBE0-D3(BJ)": [-9.3, -9.2, -9.3, -9.5], "r²SCAN-D4": [-9.3, -9.2, -9.2, -9.1], "range": [0.0, 0.1, 0.4, 0.9]}, "ωB97M-V_log10_chance_per_collision": [0.0, -0.1, -0.4, -0.9], "ωB97M-V_limited_at_300_°C_by": "a saddle", "ωB97M-V_tunnelling_factor_at_the_highest_saddle": [1.0, 1.0, 1.0, 1.0]}, "doubts": ["Some of these results are doubtful; see the notes after them."], "notes_on_the_results": {"doubts": ["Its highest saddle lies below the free reactants in electronic energy, where transition-state theory overstates the rate. No barrier was sought on the way into the complex before it."]}, "run_times": ["search over shapes, conformers and spins, with the learned potential OrbMol-v2, 2 runs (38 to 39 atoms): 151 to 340 s each on 16 vCPUs (AMD EPYC, Intel Xeon).", "ωB97X-D3(BJ) relaxations and vibrations, and single points in four functionals, in PySCF, 2 runs (38 to 39 atoms): 14,735 to 17,832 s each on 16 vCPUs (AMD EPYC, Intel Xeon).", "search over shapes, conformers and spins, with the learned potential OrbMol-v2, 2 runs (2 to 3 atoms): 9 to 13 s each on 4 vCPUs (Intel Xeon).", "ωB97X-D3(BJ) relaxations and vibrations, and single points in four functionals, in PySCF, 2 runs (2 to 3 atoms): 7 to 18 s each on 4 vCPUs (AMD EPYC).", "search for a reaction's path, with the learned potential OrbMol-v2, 2 runs (41 atoms): 1,580 to 1,961 s each on 16 vCPUs (AMD EPYC, Intel Xeon).", "ωB97X-D3(BJ) saddle search and vibrations, and single points in four functionals, in PySCF (41 atoms): 15,646 s on 16 vCPUs (AMD EPYC).", "ωB97X-D3(BJ) relaxation of a complex, its vibrations, and single points in four functionals, in PySCF (41 atoms): 19,392 s on 16 vCPUs (AMD EPYC)."]}